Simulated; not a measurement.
{"subject": "Diffusion of the Si vacancy along the coincidence interface of C54 TiSi2(001) with N-terminated TiN(111)", "series": ["Vacancies, alone or with a guest, diffusing along the coincidence interface of C54 TiSi2(001) with N-terminated TiN(111), in which the moving element changes", "Diffusion of the Si vacancy along interfaces of TiSi2 (C54), in which the liner or cap changes"], "method": "Plane-wave PAW r²SCAN, at a cutoff of 510 eV, with no spin–orbit coupling, zero-point energy, tunnelling or entropy. The periodic cell has 253 sites and one defect, 12.6 Å from its images. Its size is fixed, as are the atoms at its second interface, 11.9 Å away through the TiSi2 and 9.1 Å on the other side. The perfect crystal's cell has 96 sites, and meshes that are about as dense. A learned potential proposed the defect's forms and the hops between them, some of several atoms at once, from 4.5 Å into the TiSi2, where heights are negative, to 1.0 Å beyond the interface. Any Ti site of the TiN in that zone counted as the wire's do. An optimiser of ours then relaxed on r²SCAN's forces the forms that might be lowest, and the forms and saddles of the lowest routes, aiming at 0.03 eV/Å, on 4 k-points and with a Gaussian smearing of 0.25 eV. Those runs had no spin. Hops in which atoms pass from site to site in a ring round the cell, or that take an antisite about half its width from the rest of the defect, were left out. Each relaxed hop was traced from end to end, in steps that move no atom by more than about 1 Å, so a short one may have no points but its ends and its top. No frequencies were calculated. Each energy is a single point on 21 k-points, with a search for lower electronic states, extrapolated from a smearing of 0.15 eV. There the program solves a few k-points and interpolates to the rest, and the search's trials take a coarser mesh. The other methods are such single points on r²SCAN's deciding structures, on 21 k-points, scaled to their own volume of TiSi2: PBEsol (480 eV, lengths × 0.996) and RPBE (480 eV, lengths × 1.0114). Lengths, charges and moments are r²SCAN's. A route is a chain of hops that carries the defect on without end, at least partly along the named direction, and its migration barrier is its highest point over that defect's lowest form. Either element could hop into the vacancy, making antisites near it (up to three in the search's starts), so the defect is any such group that lacks one Si atom, and it travels whole. Routes that need a second vacancy are left out. The clean interface has the crystal's composition, and a strongly bound defect may mean that a real one doesn't. Each migration barrier counts from the lowest state in its own cell, so where the interface binds the mover it can have a higher one than the crystal and still carry more.", "known_errors": "In random cases without a gap, a second search, twice as hard and on another potential, changed the easiest direction's value by 0.03 eV on average (2% of the mean value), and by over 0.1 eV in 4 of 32, and the other direction's by 0.02 eV on average (1% of the mean value), and by over 0.1 eV in 3 of 32. In tests, mostly of metals' grain boundaries, a new search in a cell of about twice the area changed the easiest direction's value by 0.15 eV on average (8% of the mean value), and by over 0.1 eV in 7 of 12, and the other direction's by 0.13 eV on average (6% of the mean value), and by over 0.1 eV in 3 of 11. One ordered boundary or interface at 0 K isn't a real one, which is more disordered and has many routes. ", "lab_check": "This sort missed its lab check, of activation energies along wires' interfaces. Differences between liners or caps were off by 0.39 eV, or 128% of their measured size. Real liners and caps are often amorphous, and ours are crystals.", "clean_interface": {"method": "r²SCAN", "surface_cells_of_wire_and_partner": [7, 19], "angle_between_their_shortest_lattice_vectors_deg": 4.2, "wire_strain_percent": 0, "partner_principal_strains_percent": [-3.1, -3.6], "wire_thickness_A": 11.9, "partner_thickness_A": 9.1, "wire_atoms_in_a_full_layer": 21, "wire_atoms_added_at_the_interface": -6, "wires_outer_layers": [{"atoms": 15, "spacing_from_the_partners_first_layer_A": 1.25}], "pairs_across_the_interface": {"Si-N": {"shortest_A": 1.71, "within_2.18_A": {"pairs_per_nm2": 8.7, "mean_A": 1.79}}, "Si-Ti": {"shortest_A": 2.63, "within_3.25_A": {"pairs_per_nm2": 7.3, "mean_A": 2.9}}, "Ti-N": {"shortest_A": 1.96, "within_2.77_A": {"pairs_per_nm2": 17.4, "mean_A": 2.04}}, "Ti-Ti": {"shortest_A": 2.81, "within_3.84_A": {"pairs_per_nm2": 17.4, "mean_A": 2.94}}}, "work_of_parting_one_layer_within_the_wire_J_m2": 2.88, "doubts": ["Some of these results are doubtful; see the notes after them."], "found_by": "learned potentials' searches over translations and the number of the wire's formula units, with the lowest forms relaxed in r²SCAN. The orientation and termination were chosen, and the interface was kept sharp.", "antisites": "The clean interface already has Ti on a site of the crystal's Si (0.5 Å from the plane) and Si on sites of the crystal's Ti (2.7 to 3.0 Å from the plane). Sites here are named by their atoms in the clean cell. So a guest or vacancy in such an atom's place is really on the other sublattice, and its binding includes that antisite's removal, while the other element in its place restores the crystal's order.", "notes_on_the_results": {"doubts": ["At this strain the bare N-terminated face is metastable. "]}}, "in_the_perfect_crystal": [{"defect": "the Si vacancy", "searched": {"PET-MAD": {"starts": 250, "forms": 206, "paths": 24}, "r²SCAN": {"forms": 7, "paths": 1}}, "forms": [{"form": "A", "emptiest_Si_site_before_it_was_emptied": {"neighbours_A": {"Si": [2.52, 2.52, 2.67, 2.79, 2.79, 3.19, 3.19, 3.19, 3.19], "Ti": [2.55, 2.55, 2.74, 2.74, 2.78]}, "next_atom_beyond_those_A": 4.18, "Voronoi_volume_A3": 13.9}, "nearest_atom_to_that_site_now_A": 2.52, "over_the_lowest_form_eV": {"r²SCAN": 0.0}}, {"form": "B", "antisites": ["Ti on Si, 2.8 Å from the empty site"], "element_of_the_empty_site": "Ti", "emptiest_Ti_site_before_it_was_emptied": {"neighbours_A": {"Si": [2.55, 2.55, 2.55, 2.55, 2.74, 2.74, 2.74, 2.74, 2.78, 2.78], "Ti": [3.19, 3.19, 3.19, 3.19]}, "next_atom_beyond_those_A": 4.18, "Voronoi_volume_A3": 14.0}, "nearest_atom_to_that_site_now_A": 2.24, "over_the_lowest_form_eV": {"r²SCAN": 1.74}}, {"form": "C", "antisites": ["Ti on Si, 2.7 Å from the empty site"], "element_of_the_empty_site": "Ti", "emptiest_Ti_site_before_it_was_emptied": {"neighbours_A": {"Si": [2.55, 2.55, 2.55, 2.55, 2.74, 2.74, 2.74, 2.74, 2.78, 2.78], "Ti": [3.19, 3.19, 3.19, 3.19]}, "next_atom_beyond_those_A": 4.18, "Voronoi_volume_A3": 14.0}, "nearest_atom_to_that_site_now_A": 2.36, "over_the_lowest_form_eV": {"r²SCAN": 1.93}}, {"form": "D", "antisites": ["Ti on Si, 4.2 Å from the empty site"], "element_of_the_empty_site": "Ti", "emptiest_Ti_site_before_it_was_emptied": {"neighbours_A": {"Si": [2.55, 2.55, 2.55, 2.55, 2.74, 2.74, 2.74, 2.74, 2.78, 2.78], "Ti": [3.19, 3.19, 3.19, 3.19]}, "next_atom_beyond_those_A": 4.18, "Voronoi_volume_A3": 14.0}, "nearest_atom_to_that_site_now_A": 2.41, "over_the_lowest_form_eV": {"r²SCAN": 2.28}}, {"form": "E", "antisites": ["Si on Ti, 2.7 Å from the empty site"], "atoms_between_sites": ["Ti"], "element_of_the_empty_site": "Si", "emptiest_Si_site_before_it_was_emptied": {"neighbours_A": {"Si": [2.52, 2.52, 2.67, 2.79, 2.79, 3.19, 3.19, 3.19, 3.19], "Ti": [2.55, 2.55, 2.74, 2.74, 2.78]}, "next_atom_beyond_those_A": 4.18, "Voronoi_volume_A3": 13.9}, "nearest_atom_to_that_site_now_A": 1.78, "host_atoms_well_off_their_sites": 1, "over_the_lowest_form_eV": {"r²SCAN": 2.68}}, {"form": "F", "antisites": ["Si on Ti, 5.5 Å from the empty site"], "atoms_between_sites": ["Si", "Si", "Si", "Ti"], "element_of_the_empty_site": "Si", "emptiest_Si_site_before_it_was_emptied": {"neighbours_A": {"Si": [2.52, 2.52, 2.67, 2.79, 2.79, 3.19, 3.19, 3.19, 3.19], "Ti": [2.55, 2.55, 2.74, 2.74, 2.78]}, "next_atom_beyond_those_A": 4.18, "Voronoi_volume_A3": 13.9}, "nearest_atom_to_that_site_now_A": 1.53, "host_atoms_well_off_their_sites": 4, "over_the_lowest_form_eV": {"r²SCAN": 2.68}}], "main_hops": [{"hop": 1, "between_forms": ["A", "A"], "atoms_that_move_A": [["Si", 2.64]], "Si_at_the_top": {"neighbours_A": {"Si": [2.3, 2.41], "Ti": [2.5, 2.52, 2.55, 2.71]}, "next_atom_beyond_those_A": 3.17, "Voronoi_volume_A3": 16.7, "Bader_charge_e": -0.75}, "top_over_its_two_ends_eV": {"r²SCAN": [0.39, 0.39]}, "top_over_the_lowest_form_eV": {"r²SCAN": 0.39}}], "lowest_route_in_any_direction": {"hops_in_a_repeat": 2, "repeat_A": 4.78, "highest_hop": 1, "migration_barrier_eV": {"r²SCAN": 0.39, "PBEsol": 0.48, "RPBE": 0.41}}}], "at_the_interface": [{"defect": "the Si vacancy", "searched": {"PET-MAD": {"starts": 806, "forms": 331, "paths": 525}, "r²SCAN": {"forms": 15, "paths": 5, "further_tops_looked_at": 11}}, "forms": [{"form": "A", "antisites": ["Ti on Si, 2.5 Å from the empty site"], "element_of_the_empty_site": "Ti", "emptiest_Ti_site_before_it_was_emptied": {"height_A": -2.83, "neighbours_A": {"Si": [2.5, 2.51, 2.52, 2.57, 2.61, 2.63, 2.66, 2.71, 2.79, 2.8]}, "next_atom_beyond_those_A": 3.15, "Voronoi_volume_A3": 13.9}, "nearest_atom_to_that_site_now_A": 2.13, "over_the_lowest_form_eV": {"r²SCAN": 0.0}}, {"form": "B", "antisites": ["Si on Ti, 2.7 Å from the empty site", "Ti on Si, 4.2 Å from the empty site"], "atoms_between_sites": ["Si", "Si"], "element_of_the_empty_site": "Si", "emptiest_Si_site_before_it_was_emptied": {"height_A": -2.98, "neighbours_A": {"Si": [2.39, 2.43, 2.43, 2.45, 2.76, 2.88], "Ti": [2.49, 2.71, 2.74, 2.76]}, "next_atom_beyond_those_A": 3.04, "Voronoi_volume_A3": 13.3}, "nearest_atom_to_that_site_now_A": 1.44, "host_atoms_well_off_their_sites": 2, "over_the_lowest_form_eV": {"r²SCAN": 0.0}}, {"form": "C", "antisites": ["Ti on Si, 2.5 Å from the empty site"], "atoms_between_sites": ["Si", "Si", "Si"], "element_of_the_empty_site": "Ti", "emptiest_Ti_site_before_it_was_emptied": {"height_A": -2.83, "neighbours_A": {"Si": [2.5, 2.51, 2.52, 2.57, 2.61, 2.63, 2.66, 2.71, 2.79, 2.8]}, "next_atom_beyond_those_A": 3.15, "Voronoi_volume_A3": 13.9}, "nearest_atom_to_that_site_now_A": 2.05, "host_atoms_well_off_their_sites": 3, "over_the_lowest_form_eV": {"r²SCAN": 0.02}}, {"form": "D", "emptiest_Si_site_before_it_was_emptied": {"height_A": -2.98, "neighbours_A": {"Si": [2.39, 2.43, 2.43, 2.45, 2.76, 2.88], "Ti": [2.49, 2.71, 2.74, 2.76]}, "next_atom_beyond_those_A": 3.04, "Voronoi_volume_A3": 13.3}, "nearest_atom_to_that_site_now_A": 1.26, "host_atoms_well_off_their_sites": 3, "over_the_lowest_form_eV": {"r²SCAN": 0.35}}, {"form": "E", "antisites": ["Si on Ti, 2.7 Å from the empty site", "Ti on Si, 4.3 Å from the empty site"], "element_of_the_empty_site": "Si", "emptiest_Si_site_before_it_was_emptied": {"height_A": -2.63, "neighbours_A": {"Si": [2.32, 2.39, 2.5, 2.64, 2.91, 2.92], "Ti": [2.58, 2.66, 2.69]}, "next_atom_beyond_those_A": 3.01, "Voronoi_volume_A3": 14.4}, "nearest_atom_to_that_site_now_A": 2.08, "over_the_lowest_form_eV": {"r²SCAN": 0.38}}, {"form": "F", "emptiest_Si_site_before_it_was_emptied": {"height_A": -3.0, "neighbours_A": {"Si": [2.38, 2.46, 2.7, 2.72, 2.8], "Ti": [2.76, 2.93]}, "next_atom_beyond_those_A": 3.05, "Voronoi_volume_A3": 16.6}, "nearest_atom_to_that_site_now_A": 2.05, "host_atoms_well_off_their_sites": 2, "over_the_lowest_form_eV": {"r²SCAN": 0.42}}, {"form": "G", "emptiest_Si_site_before_it_was_emptied": {"height_A": -2.63, "neighbours_A": {"Si": [2.32, 2.39, 2.5, 2.64, 2.91, 2.92], "Ti": [2.58, 2.66, 2.69]}, "next_atom_beyond_those_A": 3.01, "Voronoi_volume_A3": 14.4}, "nearest_atom_to_that_site_now_A": 1.26, "host_atoms_well_off_their_sites": 3, "over_the_lowest_form_eV": {"r²SCAN": 0.49}}, {"form": "H", "emptiest_Si_site_before_it_was_emptied": {"height_A": -2.71, "neighbours_A": {"Ti": [2.52, 2.53, 2.78, 2.91], "Si": [2.54, 2.58, 2.7, 2.89, 2.92, 3.08, 3.13]}, "next_atom_beyond_those_A": 3.35, "Voronoi_volume_A3": 15.3}, "nearest_atom_to_that_site_now_A": 1.67, "host_atoms_well_off_their_sites": 4, "over_the_lowest_form_eV": {"r²SCAN": 0.52}}, {"form": "I", "emptiest_Si_site_before_it_was_emptied": {"height_A": -3.0, "neighbours_A": {"Si": [2.38, 2.46, 2.7, 2.72, 2.8], "Ti": [2.76, 2.93]}, "next_atom_beyond_those_A": 3.05, "Voronoi_volume_A3": 16.6}, "nearest_atom_to_that_site_now_A": 1.74, "host_atoms_well_off_their_sites": 5, "over_the_lowest_form_eV": {"r²SCAN": 0.63}}, {"form": "J", "emptiest_Si_site_before_it_was_emptied": {"height_A": -3.0, "neighbours_A": {"Si": [2.38, 2.46, 2.7, 2.72, 2.8], "Ti": [2.76, 2.93]}, "next_atom_beyond_those_A": 3.05, "Voronoi_volume_A3": 16.6}, "nearest_atom_to_that_site_now_A": 2.04, "host_atoms_well_off_their_sites": 6, "over_the_lowest_form_eV": {"r²SCAN": 0.79}}], "main_hops": [{"hop": 1, "between_forms": ["I", "D"], "atoms_that_move_A": [["Si", 1.81], ["Si", 0.83]], "Si_at_the_top": {"height_A": -2.77, "neighbours_A": {"Si": [2.48, 2.49, 2.56, 2.69, 2.92], "Ti": [2.55, 2.63, 2.95]}, "next_atom_beyond_those_A": 3.14, "Voronoi_volume_A3": 16.6, "Bader_charge_e": -0.43}, "top_over_its_two_ends_eV": {"r²SCAN": [0.09, 0.37]}, "top_over_the_lowest_form_eV": {"r²SCAN": 0.72}}, {"hop": 2, "between_forms": ["J", "F"], "atoms_that_move_A": [["Si", 1.5], ["Si", 1.31], ["Si", 1.14], ["Si", 0.98], ["Si", 0.92]], "Si_at_the_top": {"height_A": -2.0, "neighbours_A": {"Si": [2.44, 2.46, 2.62, 2.64, 2.64], "Ti": [2.68, 2.7, 2.73, 2.77], "N": [2.98]}, "next_atom_beyond_those_A": 3.14, "Voronoi_volume_A3": 14.6, "Bader_charge_e": -0.6}, "top_over_its_two_ends_eV": {"r²SCAN": [0.09, 0.46]}, "top_over_the_lowest_form_eV": {"r²SCAN": 0.88}}, {"hop": 3, "between_forms": ["I", "F"], "atoms_that_move_A": [["Si", 1.8], ["Si", 1.53], ["Si", 1.0]], "Si_at_the_top": {"height_A": -3.04, "neighbours_A": {"Si": [2.35, 2.55, 2.55, 2.68, 2.92], "Ti": [2.52, 2.66]}, "next_atom_beyond_those_A": 3.11, "Voronoi_volume_A3": 17.3, "Bader_charge_e": -0.33}, "top_over_its_two_ends_eV": {"r²SCAN": [0.27, 0.48]}, "top_over_the_lowest_form_eV": {"r²SCAN": 0.91}}, {"hop": 4, "between_forms": ["J", "H"], "atoms_that_move_A": [["Si", 2.17], ["Si", 2.11], ["Si", 1.85]], "Si_at_the_top": {"height_A": -2.57, "neighbours_A": {"Si": [2.35, 2.4, 2.69, 2.7], "Ti": [2.52, 2.67, 2.78]}, "next_atom_beyond_those_A": 3.14, "Voronoi_volume_A3": 15.7, "Bader_charge_e": -0.59}, "top_over_its_two_ends_eV": {"r²SCAN": [0.25, 0.51]}, "top_over_the_lowest_form_eV": {"r²SCAN": 1.03}}], "lowest_route_along_[110]": {"hops_in_a_repeat": 5, "repeat_A": {"[110]": 2.31, "the normal to [110]": 12.4}, "highest_hop": 4, "migration_barrier_eV": {"r²SCAN": 1.03, "PBEsol": 1.29, "RPBE": 1.01}}, "lowest_route_along_the_normal_to_[110]": {"hops_in_a_repeat": 5, "repeat_A": {"[110]": 2.31, "the normal to [110]": 12.4}, "highest_hop": 4, "migration_barrier_eV": {"r²SCAN": 1.03, "PBEsol": 1.29, "RPBE": 1.01}}}], "result": {"in the perfect crystal": {"migration_barrier_eV": {"r²SCAN": 0.39, "PBEsol": 0.48, "RPBE": 0.41}}, "along [110]": {"migration_barrier_eV": {"r²SCAN": 1.03, "PBEsol": 1.29, "RPBE": 1.01}}, "along the normal to [110]": {"migration_barrier_eV": {"r²SCAN": 1.03, "PBEsol": 1.29, "RPBE": 1.01}}, "segregation_energy_eV_negative_if_bound": {"r²SCAN": -3.0, "PBEsol": -3.08, "RPBE": -2.82}, "easiest_top_over_the_lowest_state_in_the_perfect_crystal_eV": {"r²SCAN": -1.97, "PBEsol": -1.79, "RPBE": -1.81}, "easiest_direction_less_the_perfect_crystal_eV": {"r²SCAN": 0.64, "PBEsol": 0.81, "RPBE": 0.61}, "agreement": "The methods agree on the sign. In r²SCAN, PBEsol and RPBE the migration barrier is higher along the interface. They span 0.20 eV, or 25% of the largest.", "with_the_segregation_energy_counted": {"about": "That difference plus the segregation energy is the change in the activation energy of the flux that this defect carries, while it's dilute and in equilibrium with the perfect crystal. A strongly bound one soon fills its sites, and then gains less. Another defect may carry more.", "easiest_direction_less_the_perfect_crystal_eV": {"r²SCAN": -2.36, "PBEsol": -2.28, "RPBE": -2.21}, "agreement": "The methods agree on the sign. In r²SCAN, PBEsol and RPBE that flux has a lower activation energy along the interface. They span 0.15 eV, or 6% of the largest."}, "log10_rates": {"about": "The common logarithm of (kT/h) exp(−E/kT), per second, with that migration barrier as E. The prefactor is assumed, and entropies and correlation are left out, so it may be off by a few powers of ten. It's for a defect that is already there.", "at_100_C": {"easiest direction": {"r²SCAN": -1.0, "PBEsol": -4.5, "RPBE": -0.8, "spread": 3.7}, "perfect crystal": {"r²SCAN": 7.6, "PBEsol": 6.4, "RPBE": 7.4, "spread": 1.2}}, "at_400_C": {"easiest direction": {"r²SCAN": 5.4, "PBEsol": 3.5, "RPBE": 5.6, "spread": 2.1}, "perfect crystal": {"r²SCAN": 10.2, "PBEsol": 9.6, "RPBE": 10.1, "spread": 0.6}}}}, "structures": {"of": "the Si vacancy, at the interface, relaxed in r²SCAN", "cell_A": [[11.873, 4.1324, 0.0], [2.3153, 12.3972, 0.0], [0.3063, 0.0938, 21.0042]], "interface_at_z_A": 10.5, "symbols": "Ti Ti Ti Ti Ti Ti Ti Ti Ti Ti Ti Ti Ti Ti Ti Ti Ti Ti Ti Ti Ti Ti Ti Ti Ti Ti N N N N N N N N N N N N N N N N N N N Si Si Si Si Si Si Si Si Si Si Si Si Si Si Ti Ti Ti Ti Ti Ti Ti Ti Ti Ti Ti Ti Ti Ti Ti Ti Ti Ti Ti Ti Ti Ti Ti Ti Ti Ti Ti Ti Ti Ti Ti Ti Ti N N N N N N N N N N N N N N N N N N N Ti Ti Ti Ti Ti Ti Ti Ti Ti Ti Ti Ti Ti Ti Ti Ti Ti Ti Ti N N N N N N N N N N N N N N N N N N N Ti Ti Ti Ti Ti Ti Ti Ti Ti Ti Ti Ti Ti Ti Ti Ti Ti Ti Ti N N N N N N N N N N N N N N N N N N N Si Si Si Si Si Si Si Si Si Si Si Si Si Si Si Si Si Si Si Si Si Si Si Si Si Si Si Si Si Si Si Si Si Si Si Si Si Si Si Si Si Si Si Si Si Si Si Si Si Si Si Si Si Si Si Si Si Si Si Si Si Si Si Si Si", "lowest_form_A": [[4.23, 11.3, 19.95], [4.39, 3.0, 20.17], [11.35, 15.36, 20.13], [6.82, 7.1, 20.14], [11.51, 7.2, 20.19], [9.15, 11.1, 19.98], [1.91, 7.1, 20.34], [7.68, 5.34, 17.33], [4.8, 5.54, 17.37], [6.04, 2.95, 17.36], [9.6, 12.75, 17.4], [3.17, 3.13, 17.39], [6.75, 12.92, 17.27], [7.99, 10.31, 17.37], [12.16, 7.48, 17.37], [1.58, 0.71, 17.34], [5.18, 10.5, 17.3], [6.42, 7.93, 17.32], [10.6, 5.1, 17.39], [2.3, 10.74, 17.43], [3.5, 8.15, 17.32], [11.27, 15.13, 17.39], [12.49, 12.51, 17.43], [1.86, 5.76, 17.43], [10.86, 10.11, 17.4], [9.28, 7.72, 17.34], [6.18, 4.61, 18.52], [3.29, 4.79, 19.04], [4.55, 2.16, 18.41], [8.02, 12.06, 18.59], [1.68, 2.34, 18.46], [5.36, 12.19, 18.52], [6.52, 9.55, 18.49], [10.67, 6.75, 18.43], [14.33, 16.49, 18.62], [3.77, 9.73, 18.6], [4.88, 7.18, 19.0], [9.07, 4.48, 18.64], [12.68, 14.26, 18.68], [2.05, 7.41, 18.45], [9.78, 14.42, 18.58], [10.9, 11.84, 18.57], [12.16, 9.11, 18.67], [9.33, 9.39, 18.63], [7.79, 7.01, 18.41], [4.2, 8.62, 19.96], [6.61, 9.92, 20.21], [6.69, 12.44, 19.87], [9.08, 14.27, 20.21], [11.44, 12.15, 20.26], [13.28, 13.7, 20.26], [6.7, 4.38, 20.23], [9.04, 5.6, 20.12], [11.72, 4.64, 20.27], [1.91, 1.94, 20.2], [9.21, 8.44, 20.2], [11.64, 9.76, 20.3], [2.07, 4.32, 20.4], [4.33, 5.83, 20.17], [2.79, 9.06, 1.2], [5.24, 13.24, 1.18], [9.93, 13.19, 1.28], [5.22, 4.98, 1.31], [9.98, 4.93, 1.29], [7.59, 9.06, 1.26], [12.39, 9.09, 1.46], [5.2, 9.11, 3.41], [7.53, 13.2, 3.51], [12.32, 13.25, 3.51], [7.6, 4.94, 3.52], [0.5, 0.79, 3.46], [9.99, 9.06, 3.49], [2.84, 4.97, 3.52], [4.04, 7.1, 5.69], [6.44, 11.23, 5.52], [11.17, 11.12, 5.74], [6.39, 2.89, 5.72], [13.51, 15.27, 5.65], [8.84, 6.99, 5.66], [1.61, 2.84, 5.62], [6.37, 7.06, 7.71], [8.71, 11.08, 7.72], [1.87, 5.8, 9.82], [11.13, 15.27, 7.84], [3.96, 12.89, 9.9], [12.09, 7.57, 9.93], [3.21, 3.11, 9.92], [4.98, 5.55, 9.98], [6.12, 2.92, 10.01], [12.52, 12.52, 9.93], [10.54, 5.09, 9.95], [9.65, 12.63, 9.99], [12.54, 14.18, 11.2], [9.84, 14.38, 11.15], [11.02, 11.82, 11.17], [12.33, 9.13, 11.14], [8.1, 11.92, 11.13], [9.41, 9.38, 11.23], [10.7, 6.74, 11.11], [5.24, 12.19, 11.22], [6.55, 9.56, 10.79], [7.86, 6.98, 11.24], [9.11, 4.28, 11.21], [3.6, 9.79, 11.17], [5.0, 7.25, 11.11], [6.23, 4.58, 11.16], [2.0, 7.42, 11.08], [3.34, 4.84, 11.02], [4.6, 2.23, 11.11], [1.68, 2.39, 11.04], [11.93, 4.17, 11.12], [12.85, 15.82, 12.43], [7.54, 3.68, 12.41], [11.1, 13.42, 12.49], [12.35, 10.79, 12.31], [8.21, 13.66, 12.33], [9.55, 11.03, 12.38], [10.83, 8.4, 12.32], [3.09, 1.49, 12.28], [6.57, 11.33, 12.38], [7.93, 8.65, 12.36], [9.26, 6.03, 12.34], [3.73, 11.48, 12.33], [4.97, 8.88, 12.37], [6.34, 6.22, 12.39], [2.12, 9.05, 12.3], [3.36, 6.51, 12.25], [4.67, 3.92, 12.39], [1.86, 4.09, 12.32], [12.14, 5.83, 12.35], [11.28, 15.11, 13.67], [6.06, 2.93, 13.62], [9.61, 12.71, 13.64], [10.91, 10.09, 13.64], [6.75, 12.94, 13.61], [8.01, 10.31, 13.59], [9.3, 7.71, 13.6], [1.58, 0.76, 13.62], [5.13, 10.53, 13.6], [6.41, 7.93, 13.58], [7.71, 5.31, 13.63], [2.27, 10.72, 13.64], [3.51, 8.14, 13.58], [4.78, 5.56, 13.6], [12.51, 12.48, 13.63], [1.92, 5.76, 13.59], [3.18, 3.15, 13.62], [12.2, 7.5, 13.6], [10.6, 5.1, 13.62], [9.08, 4.37, 14.88], [6.18, 4.59, 14.92], [9.76, 14.38, 14.89], [11.02, 11.77, 14.93], [4.56, 2.22, 14.84], [8.16, 11.96, 14.84], [9.41, 9.38, 14.86], [1.68, 2.44, 14.87], [5.24, 12.19, 14.83], [6.52, 9.58, 14.86], [7.77, 6.98, 14.84], [11.94, 4.15, 14.91], [3.64, 9.82, 14.86], [4.92, 7.19, 14.83], [12.65, 14.15, 14.92], [2.03, 7.4, 14.9], [3.31, 4.83, 14.89], [12.29, 9.16, 14.88], [10.68, 6.76, 14.87], [7.57, 3.65, 16.12], [4.66, 3.88, 16.12], [8.26, 13.67, 16.08], [9.5, 11.05, 16.15], [3.06, 1.49, 16.08], [6.64, 11.25, 16.05], [7.9, 8.65, 16.08], [12.07, 5.82, 16.11], [3.77, 11.46, 16.12], [5.02, 8.84, 16.07], [6.27, 6.25, 16.11], [12.77, 15.82, 16.15], [2.14, 9.07, 16.15], [3.4, 6.47, 16.14], [11.13, 13.45, 16.16], [12.4, 10.83, 16.16], [1.8, 4.1, 16.13], [10.79, 8.45, 16.11], [9.19, 6.04, 16.12], [5.19, 7.7, 1.31], [5.21, 10.57, 1.28], [7.55, 11.82, 1.24], [5.27, 2.23, 1.41], [12.28, 11.76, 1.51], [12.34, 14.66, 1.34], [7.54, 3.54, 1.38], [7.68, 6.34, 1.36], [2.75, 11.76, 1.28], [0.56, 2.25, 1.42], [9.94, 7.63, 1.39], [9.97, 10.43, 1.35], [2.88, 3.58, 1.41], [2.93, 6.32, 1.37], [5.26, 6.39, 3.48], [7.61, 7.66, 3.44], [7.61, 10.48, 3.39], [9.95, 11.79, 3.5], [12.39, 10.51, 3.58], [2.81, 7.7, 3.46], [9.96, 14.61, 3.5], [9.93, 3.55, 3.5], [2.89, 10.47, 3.44], [5.13, 11.85, 3.39], [10.03, 6.32, 3.49], [12.29, 7.66, 3.54], [2.88, 2.19, 3.46], [5.16, 3.54, 3.51], [6.33, 5.58, 5.64], [6.46, 8.38, 5.48], [8.78, 9.78, 5.56], [8.81, 12.56, 5.63], [1.56, 5.49, 5.65], [1.85, 8.64, 5.56], [11.11, 13.88, 5.67], [8.85, 4.26, 5.65], [4.06, 9.87, 5.6], [4.03, 12.41, 5.61], [11.16, 5.45, 5.6], [11.19, 8.51, 5.65], [3.92, 1.55, 5.68], [4.03, 4.3, 5.67], [6.7, 4.45, 7.9], [8.86, 5.52, 7.84], [8.53, 8.5, 7.65], [11.46, 10.3, 8.32], [1.68, 4.08, 7.84], [3.76, 5.7, 7.79], [11.03, 12.63, 7.78], [13.44, 14.02, 7.9], [4.34, 8.69, 7.87], [6.47, 9.69, 7.46], [11.75, 4.12, 7.8], [2.5, 1.77, 7.76], [6.12, 12.01, 8.05], [8.79, 13.76, 7.83], [8.08, 6.96, 9.55], [9.62, 9.41, 9.51], [3.45, 10.22, 9.47], [4.71, 3.06, 7.8], [1.77, 7.22, 7.45], [11.34, 15.14, 10.28], [5.79, 8.22, 9.86], [7.37, 10.9, 9.86], [11.11, 6.9, 7.48]], "top_of_the_easiest_route_A": [[4.23, 11.3, 19.95], [4.39, 3.0, 20.17], [11.35, 15.36, 20.13], [6.82, 7.1, 20.14], [11.51, 7.2, 20.19], [9.15, 11.1, 19.98], [1.91, 7.1, 20.34], [7.68, 5.34, 17.33], [4.8, 5.54, 17.37], [6.04, 2.95, 17.36], [9.6, 12.75, 17.4], [3.17, 3.13, 17.39], [6.75, 12.92, 17.27], [7.99, 10.31, 17.37], [12.16, 7.48, 17.37], [1.58, 0.71, 17.34], [5.18, 10.5, 17.3], [6.42, 7.93, 17.32], [10.6, 5.1, 17.39], [2.3, 10.74, 17.43], [3.5, 8.15, 17.32], [11.27, 15.13, 17.39], [12.49, 12.51, 17.43], [1.86, 5.76, 17.43], [10.86, 10.11, 17.4], [9.28, 7.72, 17.34], [6.18, 4.61, 18.52], [3.29, 4.79, 19.04], [4.55, 2.16, 18.41], [8.02, 12.06, 18.59], [1.68, 2.34, 18.46], [5.36, 12.19, 18.52], [6.52, 9.55, 18.49], [10.67, 6.75, 18.43], [14.33, 16.49, 18.62], [3.77, 9.73, 18.6], [4.88, 7.18, 19.0], [9.07, 4.48, 18.64], [12.68, 14.26, 18.68], [2.05, 7.41, 18.45], [9.78, 14.42, 18.58], [10.9, 11.84, 18.57], [12.16, 9.11, 18.67], [9.33, 9.39, 18.63], [7.79, 7.01, 18.41], [4.2, 8.62, 19.96], [6.61, 9.92, 20.21], [6.69, 12.44, 19.87], [9.08, 14.27, 20.21], [11.44, 12.15, 20.26], [13.28, 13.7, 20.26], [6.7, 4.38, 20.23], [9.04, 5.6, 20.12], [11.72, 4.64, 20.27], [1.91, 1.94, 20.2], [9.21, 8.44, 20.2], [11.64, 9.76, 20.3], [2.07, 4.32, 20.4], [4.33, 5.83, 20.17], [2.78, 9.04, 1.2], [5.24, 13.23, 1.19], [9.93, 13.18, 1.27], [5.22, 4.97, 1.3], [9.97, 4.93, 1.28], [7.58, 9.05, 1.24], [12.39, 9.07, 1.47], [5.18, 9.1, 3.39], [7.55, 13.17, 3.45], [12.32, 13.22, 3.53], [7.58, 4.93, 3.52], [0.46, 0.79, 3.45], [10.01, 9.04, 3.48], [2.84, 4.94, 3.53], [4.02, 7.1, 5.76], [6.39, 11.06, 5.57], [11.14, 11.05, 5.73], [6.4, 2.88, 5.69], [13.5, 15.24, 5.57], [8.73, 7.0, 5.62], [1.66, 2.76, 5.67], [6.32, 6.98, 7.71], [8.86, 11.06, 7.7], [1.89, 5.81, 9.92], [11.06, 15.22, 7.82], [3.9, 11.38, 7.67], [12.15, 7.55, 10.02], [3.17, 3.12, 9.98], [4.94, 5.54, 9.94], [6.08, 2.94, 9.96], [12.5, 12.6, 9.96], [10.57, 5.08, 9.94], [9.66, 12.69, 9.97], [12.55, 14.21, 11.18], [9.82, 14.42, 11.14], [11.02, 11.83, 11.14], [12.32, 9.18, 11.14], [8.12, 11.92, 11.12], [9.45, 9.39, 11.23], [10.72, 6.74, 11.11], [5.15, 12.2, 11.21], [6.6, 9.54, 10.81], [7.86, 6.97, 11.23], [9.13, 4.3, 11.2], [3.62, 9.8, 11.13], [5.03, 7.25, 11.14], [6.21, 4.58, 11.15], [1.97, 7.45, 11.11], [3.32, 4.86, 11.04], [4.57, 2.23, 11.1], [1.67, 2.48, 11.14], [12.02, 4.16, 11.08], [12.83, 15.8, 12.45], [7.53, 3.69, 12.4], [11.1, 13.44, 12.48], [12.34, 10.83, 12.32], [8.2, 13.67, 12.31], [9.57, 11.05, 12.36], [10.83, 8.42, 12.33], [3.07, 1.5, 12.29], [6.58, 11.32, 12.35], [7.94, 8.64, 12.37], [9.26, 6.03, 12.32], [3.72, 11.46, 12.47], [4.99, 8.89, 12.36], [6.35, 6.22, 12.36], [2.13, 9.06, 12.32], [3.38, 6.53, 12.29], [4.66, 3.92, 12.39], [1.85, 4.14, 12.4], [12.14, 5.84, 12.38], [11.27, 15.11, 13.67], [6.05, 2.94, 13.61], [9.61, 12.72, 13.63], [10.9, 10.1, 13.64], [6.74, 12.94, 13.59], [8.02, 10.32, 13.58], [9.31, 7.7, 13.6], [1.58, 0.76, 13.64], [5.15, 10.52, 13.61], [6.42, 7.93, 13.58], [7.71, 5.32, 13.63], [2.26, 10.71, 13.67], [3.52, 8.15, 13.59], [4.79, 5.56, 13.61], [12.51, 12.49, 13.64], [1.92, 5.79, 13.62], [3.18, 3.16, 13.63], [12.2, 7.52, 13.62], [10.6, 5.1, 13.62], [9.08, 4.37, 14.87], [6.18, 4.59, 14.91], [9.77, 14.39, 14.88], [11.02, 11.77, 14.93], [4.56, 2.23, 14.84], [8.15, 11.96, 14.83], [9.4, 9.39, 14.86], [1.68, 2.44, 14.88], [5.25, 12.19, 14.83], [6.52, 9.59, 14.85], [7.78, 6.98, 14.84], [11.93, 4.16, 14.92], [3.64, 9.82, 14.86], [4.92, 7.2, 14.82], [12.66, 14.16, 14.91], [2.03, 7.41, 14.9], [3.31, 4.83, 14.9], [12.29, 9.17, 14.89], [10.68, 6.77, 14.87], [7.57, 3.65, 16.12], [4.67, 3.88, 16.12], [8.26, 13.67, 16.08], [9.5, 11.06, 16.15], [3.06, 1.49, 16.08], [6.65, 11.25, 16.05], [7.89, 8.65, 16.08], [12.07, 5.82, 16.11], [3.77, 11.46, 16.13], [5.02, 8.84, 16.07], [6.27, 6.25, 16.11], [12.77, 15.82, 16.16], [2.14, 9.08, 16.15], [3.4, 6.47, 16.14], [11.13, 13.45, 16.15], [12.4, 10.83, 16.16], [1.8, 4.1, 16.14], [10.79, 8.46, 16.11], [9.19, 6.04, 16.12], [5.18, 7.68, 1.31], [5.2, 10.55, 1.26], [7.55, 11.79, 1.21], [5.27, 2.22, 1.39], [12.27, 11.75, 1.52], [12.33, 14.65, 1.35], [7.54, 3.52, 1.37], [7.67, 6.34, 1.36], [2.75, 11.77, 1.27], [0.55, 2.24, 1.41], [9.94, 7.63, 1.39], [9.97, 10.42, 1.35], [2.88, 3.57, 1.4], [2.92, 6.32, 1.38], [5.22, 6.38, 3.48], [7.6, 7.67, 3.42], [7.6, 10.46, 3.38], [9.94, 11.78, 3.48], [12.4, 10.48, 3.59], [2.79, 7.67, 3.5], [9.96, 14.59, 3.49], [9.91, 3.57, 3.49], [2.85, 10.46, 3.39], [5.18, 11.81, 3.38], [10.0, 6.31, 3.48], [12.31, 7.62, 3.55], [2.87, 2.16, 3.44], [5.18, 3.53, 3.48], [6.28, 5.56, 5.62], [6.38, 8.3, 5.44], [8.8, 9.82, 5.47], [8.74, 12.54, 5.61], [1.54, 5.39, 5.66], [1.77, 8.52, 5.65], [11.06, 13.82, 5.67], [8.8, 4.24, 5.64], [3.93, 9.77, 5.53], [4.03, 12.44, 5.42], [11.14, 5.69, 5.68], [11.11, 8.25, 5.7], [4.05, 1.65, 5.54], [4.07, 4.24, 5.63], [6.75, 4.46, 7.89], [8.83, 5.63, 7.83], [7.74, 8.93, 7.32], [13.22, 11.11, 7.53], [1.73, 4.09, 7.91], [4.42, 3.86, 7.93], [11.02, 12.54, 7.79], [13.42, 14.06, 7.87], [5.15, 9.22, 7.56], [10.98, 4.15, 7.63], [0.71, 1.78, 8.0], [6.37, 11.71, 8.03], [8.74, 13.74, 7.8], [8.2, 7.14, 9.52], [9.38, 9.19, 9.49], [3.88, 12.09, 10.03], [3.12, 1.52, 7.73], [3.72, 7.23, 8.43], [11.3, 15.16, 10.27], [5.87, 8.17, 9.86], [7.5, 10.82, 9.88], [3.41, 9.53, 9.38], [11.06, 9.39, 7.84]]}, "run_times": ["search for forms and paths on the learned potential PET-MAD (252 atoms): 19,650 s on 16 vCPUs (Intel Xeon).", "r²SCAN relaxations of forms, paths and saddles in the DFT code, 21 runs (252 atoms): 412 to 6,190 s each on 16 vCPUs (AMD EPYC, AMD EPYC 9755, Intel Xeon, Intel Xeon 6975P-C, Intel Xeon Platinum 8488C).", "search for forms and paths on the learned potential PET-MAD, 11 runs (95 to 252 atoms): 2 to 901 s each on 8 vCPUs (AMD EPYC, Intel Xeon).", "r²SCAN single point, with a search for lower electronic states, in the DFT code, 15 runs (252 to 253 atoms): 57 to 71 s each on one H100.", "PBEsol stresses of the perfect crystal, for its lattice, in the DFT code (6 atoms): 76 s on 16 vCPUs (AMD EPYC).", "PBEsol single point, with a search for lower electronic states, in the DFT code, 4 runs (252 to 253 atoms): 35 to 36 s each on one H100.", "RPBE stresses of the perfect crystal, for its lattice, in the DFT code (6 atoms): 59 s on 16 vCPUs (AMD EPYC).", "RPBE single point, with a search for lower electronic states, in the DFT code, 4 runs (252 to 253 atoms): 34 to 36 s each on one H100.", "r²SCAN relaxations of forms, paths and saddles in the DFT code, 6 runs (95 atoms): 218 to 487 s each on 8 vCPUs (AMD EPYC).", "r²SCAN single point, with a search for lower electronic states, in the DFT code, 8 runs (95 to 96 atoms): 368 to 653 s each on 8 vCPUs (AMD EPYC).", "PBEsol single point, with a search for lower electronic states, in the DFT code, 3 runs (95 to 96 atoms): 232 to 289 s each on 8 vCPUs (AMD EPYC).", "RPBE single point, with a search for lower electronic states, in the DFT code, 3 runs (95 to 96 atoms): 206 to 243 s each on 8 vCPUs (AMD EPYC)."]}